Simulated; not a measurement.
{"property": "local vibrational modes of a defect", "host": "diamond", "formula": "C", "defect": "an interstitial H", "symbol": "H_i", "charge": "0", "space_group_of_the_host": "Fd-3m", "series": ["Local modes of an interstitial atom in diamond", "Local modes of H_i in diamond, by charge", "Local modes of H_i(0) across hosts"], "method": "Every value is calculated by DFT, and not measured, in the plane-wave PAW program VASP 6.6.1, and is in the meta-GGA r²SCAN unless it's under another method's name. The cell has 96 sites, on the lattice of r²SCAN in our DFT code, with one mean-value k-point, a cutoff of 500 eV and the PAW files C_GW_new and H_GW. Each run began with a rough one in PBEsol. The form and spin that it starts from were the lowest at this charge in HSE06, in a search of many sites, shapes and spins in our DFT code, on an earlier build, in which this charge is stable for some Fermi levels. That leaves out states whose carrier spreads into the host's bands. Such a search misses a lower form in about 4% of cases. r²SCAN relaxed that start, and moved the light atom (H#1) by ±0.02 Å along three axes. The other force constants began as the perfect supercell's in r²SCAN, with guessed springs for new bonds. Those that a local mode needs were then calculated, by further moves along it, until at least 95% of it lay along calculated moves. That analysis is by our own code. To compare methods, the screened hybrid HSE06 and the GGAs PBEsol and RPBE were each set to relax the defect in that cell, and to move it there along the highest of those modes, up to three (only the highest of a degenerate set), allowing for a small change in their shape. All keep that one lattice. Each method's own would change its values. A stretch's anharmonic levels solve Schrödinger's equation on r²SCAN's curve along that mode alone. That leaves out its coupling to bends, rotation and the neighbours' own motion, which matters most for H between two atoms or in a strong hydrogen bond. There is no dispersion term, spin–orbit coupling, temperature or zero-point expansion of the lattice.", "lab_check": "For modes of H, r²SCAN passed a check against 43 measured lines, mostly stretches, in Si, Ge, III–V and II–VI compounds and oxides. Taking the anharmonic fundamental where one is given, it was 3.3% off on average and 12% at worst, and its changes between defects in one host were 15% off, with the right sign in all 61 that were over 3%. Ten of those stretches have only a harmonic value, which was 5% too high on average. With the same anharmonic shifts, HSE06 was about 4% off (mostly too high), PBEsol 6% (mostly too low) and RPBE 3%. Over both H and heavier atoms, 45 isotope shifts were 4.6% off. Most of the measured lines were read in abstracts, reviews and tables, and no mode in a gap of the host's bands was among them.", "known_error": "In 95 defects in oxides, nitrides and other crystals with wide gaps, a cell of about twice this size changed local modes by 0.5% on average and 2.6% at most, but for one that relaxed otherwise. A 2×2×2 k-mesh changed those of about 120 defects by 0.2% on average and 3% at most. Harder PAW files at 950 eV changed 115 defects' modes by 0.5% on average and 7% at most. Moving every atom changed three defects' by at most 0.2%. A mode near a band's edge can count as local in one cell and not in another, and one can be missed if it's weakly localised, above all in a gap, or if it lies mostly on a displaced neighbour. Under 1,000 cm⁻¹ HSE06's values, which come from its forces, are now and then rough. ", "definitions": "A local mode here lies outside the perfect crystal's phonon bands (over 1% above their top, or in a gap and 2.5% clear of them), and has at least 30% of its kinetic energy on the light atoms and their neighbours. The defect's other atoms may have modes of their own, which are given apart, and only where they were calculated and lie over 2% above the bands. The point group is that of the atoms within about 3 Å of the defect, to 0.05 Å. Modes that it makes degenerate are given as one, at their mean, since the cell's shape and its k-points can split them, and can lower the point group too. Wavenumbers are harmonic unless they're called anharmonic, and are for each element's commonest isotope. Whether a mode shows in infrared absorption or Raman scattering isn't calculated. A light atom's force constants and own wavenumbers are with every other atom held, along its three principal axes, and aren't lines of a spectrum. Its quartiles are those of the wavenumbers among which its kinetic energy along that axis is shared once all atoms move. Inside the host's bands these are rough, since they rest mostly on the perfect crystal's force constants, and are no sharp lines. A small v is a vacancy.", "structure_in_r²SCAN": {"shape": "One H lies between the sites, with 2 C at 1.13 Å. Of the host's other atoms, these have drawn apart: C–C from 1.54 to 2.26 Å.", "point_group": "D3d", "atoms_Å": {"H#1": "0.000 0.000 0.000", "C#2": "0.650 0.654 0.652", "C#3": "-0.650 -0.654 -0.652"}, "largest_force_left_eV/Å": 0.003}, "electrons_in_r²SCAN": {"net_spin_μB": 1, "moments_in_the_atoms'_spheres_μB": {"C#2": 0.33, "C#3": 0.33}, "least_gap_within_one_spin_at_the_k_point_eV": 3.49, "energies_of_other_net_spins_above_it_unrelaxed_eV": {"3 μB": 5.22}}, "top_of_the_host's_phonon_bands_in_r²SCAN": "1349 cm⁻¹, from the force constants of a perfect cell of 216 sites.", "local_modes": [{"r²SCAN_wavenumber_cm⁻¹": 2675, "degeneracy": 1, "lies": "98% above the host's phonon bands", "shares_of_its_kinetic_energy": {"H#1": 0.98}, "moves_for_a_longest_of_1": {"H#1": "0.58 0.57 0.58"}, "changes_of_bonds_with_those_moves": {"H#1–C#3": 1.01, "H#1–C#2": -1.01}, "direction_of_H#1's_move": "0° from a ⟨111⟩ direction", "isotopes_in_r²SCAN": [{"change": "D in place of H at H#1", "wavenumber_cm⁻¹": 1912, "shift_cm⁻¹": -762.9, "ratio_of_H's_to_D's": 1.399}], "anharmonic_in_r²SCAN": {"fundamental_cm⁻¹": "not given, as the stretch pulls on the neighbours too hard for one coordinate to describe it, which makes its harmonic value rough too", "change_in_C#3–H#1_in_Å_and_energy_in_eV": ["-0.286 1.680", "-0.143 0.305", "0.000 0.000", "0.143 0.305", "0.286 1.680"]}, "by_method_cm⁻¹": {"r²SCAN": 2675, "HSE06": 2660, "PBEsol": 2819, "RPBE": 2765}, "methods'_range_as_%_of_their_mean": 5.9}], "light_atoms_in_r²SCAN": [{"atom": "H#1", "neighbours_Å": {"C#3": 1.13, "C#2": 1.13}, "angle_between_them_°": 180, "principal_axes": [{"axis": "-0.58 -0.57 -0.58", "force_constant_eV/Å²": 26.1, "own_wavenumber_cm⁻¹": 2654, "quartiles_cm⁻¹": [2670, 2670, 2670]}, {"axis": "-0.63 -0.13 0.76", "force_constant_eV/Å²": 4.09, "own_wavenumber_cm⁻¹": 1050, "quartiles_cm⁻¹": [970, 1060, 1130]}, {"axis": "0.51 -0.81 0.29", "force_constant_eV/Å²": 4.05, "own_wavenumber_cm⁻¹": 1046, "quartiles_cm⁻¹": [970, 1060, 1110]}], "harmonic_zero_point_energy_saved_by_D_meV": 85}], "bonds_by_method_Å": {"mean from H#1 to C#3 and C#2": {"r²SCAN": 1.13, "HSE06": 1.131, "PBEsol": 1.137, "RPBE": 1.133}}, "host_crystal": {"primitive_cell_Å": ["0.0000 1.7799 -1.7799", "-1.7799 -1.7799 0.0000", "0.0000 1.7799 1.7799"], "supercell_matrices": {"96 sites": [[2, 4, 4], [0, 4, 1], [-2, 0, 3]]}}, "run_times": ["r²SCAN relaxation, force constants and local modes, in VASP, in the small cell (97 atoms): 1,463 s on 16 vCPUs (AMD EPYC).", "HSE06 relaxation and displacements, in VASP, in the small cell (97 atoms): 594 s on 32 vCPUs (AMD EPYC).", "PBEsol relaxation and displacements, in VASP, in the small cell (97 atoms): 338 s on 16 vCPUs (AMD EPYC).", "RPBE relaxation and displacements, in VASP, in the small cell (97 atoms): 408 s on 16 vCPUs (AMD EPYC).", "r²SCAN single point at another spin, in VASP, in the small cell (97 atoms): 111 s on 16 vCPUs (AMD EPYC)."]}